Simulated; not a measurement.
{"formula": "FrLiNd2O4", "space_group": "Cmcm", "property": "band gap", "method": {"name": "HSE06, without phonons or spin–orbit coupling, but for the values that name the coupling", "program": "our DFT code"}, "notes": ["Real 4f levels can lie within the gap, and absorb light below it.", "Coordinates of k are in the reciprocal axes of the conventional cell.", "The remaining notes are on the crystal's structure and ground state.", "Nearly all the compounds of Fr from which the hull is built are copies of like elements' compounds, so a missing competing phase is likelier than usual.", "Nd is calculated as trivalent, with its 4f electrons held in the core, so their moment and levels are left out. Its PAW file is pslibrary's, regenerated with an added f projector that was set by agreement with VASP.", "The ground state's values with spin–orbit coupling are our DFT code's without it, plus the changes that VASP finds in r²SCAN, since our DFT code can't add it with our PAW files that hold 4f electrons in the core."], "structure": {"cell": {"a": 3.667, "b": 12.46, "c": 12.065}, "sites": [["Fr", "4c", 0, 0.0986, 0.25], ["Li", "4c", 0, 0.8159, 0.25], ["Nd", "8f", 0, 0.3654, 0.057], ["O", "4a", 0, 0, 0], ["O", "4c", 0, 0.3861, 0.25], ["O", "8f", 0, 0.2454, 0.598]], "relaxed_in": "r²SCAN", "starting_structure": "a guess, made by putting other elements into another crystal's structure, with its cell estimated from like compounds, by learned potentials and a fit to DFT's volumes"}, "values": {"band_gap_eV": 4.51, "gap_type": "indirect", "valence_top_at": "Γ", "conduction_bottom_at": "zone-boundary point k = (0, 1, 0)", "least_direct_gap_eV": 4.55, "least_direct_gap_at": "zone-boundary point k = (0, 1, 0)", "band_gap_with_spin_orbit_eV": 4.48, "least_direct_gap_with_spin_orbit_eV": 4.54}, "ground_state": {"method": "r²SCAN", "program": "our DFT code", "energy_above_hull_meV_per_atom": 0, "band_gap_eV": 3.6, "band_gap_with_spin_orbit_eV": 3.57, "magnetic_order_without_4f_moments": "none"}, "notes_on_the_results": {"notes": ["The gap with spin–orbit coupling is HSE06's, less the 0.03 eV that the coupling takes from the gap in VASP's r²SCAN on this structure. That is only an estimate. The least direct gap with it is estimated in the same way. The coupling can't be added in our DFT code, since our PAW files with 4f electrons in the core are only scalar-relativistic."], "on_the_method": {"known_error": "In our tests on crystals other than halides to which it gave 4 to 6 eV, HSE06 missed 14 measured band gaps by 0.4 eV on average, nearly always too narrow, and 28 edges of absorption by as much, either way."}}, "run_times": {"this_property": ["Our DFT code, HSE06 single point with band energies (16 atoms, 24 k-points, bands at 3 k-points): 2.9 min on 16 vCPUs (Intel Xeon)."]}}